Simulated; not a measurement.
{"material": "R3m BaTiO₃(11-20) on R-3m Ca₂PI(10-14)", "family": "junctions of semiconductors and insulators", "design": {"substrate": "Ca2PI", "film": "BaTiO3 R3m", "fit": 1}, "method": "One abrupt interface between two stoichiometric slabs in vacuum, at 0 K, with the film strained to the substrate. Indices are on the axes of each space group's standard setting. Each crystal was relaxed beforehand in r²SCAN+rVV10 in VASP. The learned potential PET-MAD ranked its faces and endings, and with D3 chose the arrangement, and but for magnetic metals and some other magnets set the film's thinning and inner displacements and each slab's far face, which DFT holds as they are. r²SCAN+rVV10 in our DFT code (PAW, 480 eV, dipole correction) relaxed up to 6 Å on each side of the interface, and the same atoms of each slab alone, for up to three pairs of endings. The values are those of the pair with the highest work of separation less the cost of its two cuts, which is the potential's less what the bare slabs gain in DFT. Band edges are those of the unstrained bulk crystals in HSE06, plus any spin–orbit shift from r²SCAN in VASP, lined up by the atoms' potentials in each slab's middle, and followed to the interface along any field there.", "check_against_measurements": {"summary": "The valence offsets were compared with published measurements on 103 pairs, whatever face was measured, and the conduction offsets on 40, many of them derived from measured gaps. They were 0.91 and 0.93 eV off (root mean square). Half of the valence offsets were within 0.38 eV, but 19 missed by over 1 eV, and the worst by 3.9 eV. Sorted afterwards, those with a face that is said to be made neutral by a partly filled plane, or with a warning of a field, did no better than predicting no change, and those with a gap of over 6 eV were about 1.2 eV off. The work and the dipole are unchecked. About a fifth of the library was added after this comparison: most of its magnets, ordered alloys and semimetals, every crystal of over 24 atoms, and those with Pr, Nd or a noble gas.", "properties": {"valence offset": {"bar": "missed, with a mean error in a change of 0.92 eV, against a bar of 0.35 and 1.76 for predicting no change", "least_change_taken_as_resolved": "0.95 eV"}, "conduction offset": {"bar": "missed, with a mean error in a change of 0.70 eV, against a bar of 0.35 and 1.42 for predicting no change", "least_change_taken_as_resolved": "0.95 eV"}}}, "known_limit": "Our DFT code often warns that a k-mesh, which is shifted off Γ, lacks the crystal's symmetry. For 107 bulk crystals with that warning, the HSE06 gaps were within 0.1 eV of VASP's. Its effect on the slabs is untested.", "warnings": ["Nothing tests how far the two crystals would react in time, or whether this interface could be grown. Other faces, endings or oxygen contents can give very different values."], "caution": "Some of these results are doubtful; see the notes after them.", "substrate": {"formula": "Ca2PI", "space_group": "R-3m", "lattice_lengths_A": [4.289, 4.289, 22.14], "face": "(10-14)", "cells_in_the_ending": 1, "outer_planes_before_relaxing": "CaPI, Ca at 0.5 Å", "on_the_relaxed_bare_face": "each element's outermost atom lies at a depth of 0.0 Å for I, 0.1 Å for Ca and 0.1 Å for P", "hse06_gap_eV": 2.32, "r2scan_rvv10_gap_without_spin_orbit_coupling_eV": 1.91, "spin_orbit_coupling_included": true, "bare_ionisation_energy_eV": 4.45, "bare_electron_affinity_eV": 2.12}, "film": {"formula": "BaTiO3", "space_group": "R3m", "lattice_lengths_A": [5.654, 5.654, 6.944], "face": "(11-20)", "cells_in_the_ending": 1, "outer_planes_before_relaxing": "O, BaTiO at 1.4 Å, O₂ at 2.8 Å (the cut goes through a plane of O₂, and leaves it partly filled, with O)", "on_the_relaxed_bare_face": "each element's outermost atom lies at a depth of 0.0 Å for O, 1.1 Å for Ba and 1.2 Å for Ti", "note": "The lattice lengths are the unstrained crystal's, and the bare levels the strained film's.", "hse06_gap_eV": 3.67, "r2scan_rvv10_gap_without_spin_orbit_coupling_eV": 2.6, "spin_orbit_coupling_included": true, "bare_ionisation_energy_eV": 7.03, "bare_electron_affinity_eV": 3.37}, "fit": "5 cells of BaTiO₃(11-20) on 3 of Ca₂PI(10-14), with [1-10-4] along [3-2-1-1], in 114.4 Å² and 247 atoms; the film is strained by +4.7% and −3.6% in the plane and +0.7% along its normal", "values": {"valence_offset_eV": -2.39, "conduction_offset_eV": -1.05, "work_of_separation_J_per_m2": 0.93, "shortest_distance_across_A": 2.17, "interface_dipole_eV": 0.19, "alignment": "staggered (type II), with the lower conduction edge in BaTiO₃ and the higher valence edge in Ca₂PI"}, "standard_errors": {}, "definitions": {"valence_offset_eV": "The film's valence edge less the substrate's.", "conduction_offset_eV": "The film's conduction edge less the substrate's.", "work_of_separation_J_per_m2": "The energy to part the interface into two relaxed slabs, with the film still strained.", "shortest_distance_across_A": "The shortest distance between an atom of the substrate and one of the film.", "interface_dipole_eV": "How far joining raises the film's levels against the substrate's, from where a common vacuum level puts them."}, "search": ["the learned potential PET-MAD, with D3's dispersion, relaxed 32 placings, and has a work of separation of 0.96 J/m² for this one", "Ca₂PI ends, before relaxing and in one cell of its face, in CaPI, Ca at 0.5 Å", "BaTiO₃ ends, before relaxing and in one cell of its face, in O, BaTiO at 1.4 Å, O₂ at 2.8 Å (the cut goes through a plane of O₂, and leaves it partly filled, with O)"], "other_endings": [], "bonding": "shortest distance across 2.17 Å (O–Ca, the film's atom first); contacts within 1.17 times their covalent radii and 0.7 Å of both atoms' shortest: O–Ca 6.1 per nm² at 2.17–2.70 Å, Ti–P 1.7 per nm² at 2.54–3.03 Å, Ba–I 1.7 per nm² at 3.49–3.90 Å, Ba–P 0.9 per nm² at 3.54 Å, Ba–Ca 0.9 per nm² at 3.88 Å", "structure": {"cell_A": [[4.289, 8.888, 0.0], [-8.578, 8.888, 0.0], [0.0, 0.0, 50.4]], "symbols": "Ca P I Ca Ca P I Ca Ca P I Ca Ca P I Ca Ca P I Ca Ca P I Ca Ca P I Ca Ca P I Ca Ca P I Ca Ca P I Ca Ca P I Ca Ca P I Ca Ca P I Ca Ca P I Ca Ca P I Ca Ca P I Ca Ca P I Ca Ca P I Ca O Ba Ti O O O Ba Ti O O O Ba Ti O O O Ba Ti O O O Ba Ti O O O Ba Ti O O O Ba Ti O O O Ba Ti O O O Ba Ti O O O Ba Ti O O O Ba Ti O O O Ba Ti O O O Ba Ti O O O Ba Ti O O O Ba Ti O O O Ba Ti O O O Ba Ti O O O Ba Ti O O O Ba Ti O O O Ba Ti O O O Ba Ti O O O Ba Ti O O O Ba Ti O O O Ba Ti O O O Ba Ti O O O Ba Ti O O O Ba Ti O O O Ba Ti O O O Ba Ti O O O Ba Ti O O O Ba Ti O O O Ba Ti O O O Ba Ti O O O Ba Ti O O O Ba Ti O O", "substrate_atoms": 72, "positions_from_the_learned_potential_A": [[-4.29, 5.64, 6.72], [-6.43, 7.39, 6.81], [-2.14, 11.89, 6.67], [-4.29, 9.26, 7.03], [-6.43, 7.64, 9.63], [-0.0, 9.51, 9.86], [-4.29, 5.04, 9.89], [-2.14, 11.36, 10.07], [-0.0, 9.71, 12.69], [-2.14, 11.57, 12.93], [-6.43, 7.12, 12.93], [-4.29, 13.42, 13.17], [-2.14, 11.78, 15.77], [-4.29, 4.75, 16.01], [-0.0, 9.19, 16.01], [-2.14, 15.49, 16.26], [-4.25, 4.94, 18.82], [-6.47, 6.79, 19.06], [-2.26, 11.19, 19.07], [-4.26, 17.51, 19.39], [-6.3, 6.71, 21.84], [-4.28, 8.51, 22.33], [-4.41, 13.48, 22.04], [-2.48, 10.91, 22.41], [-4.29, 14.53, 6.72], [2.14, 7.39, 6.81], [-6.43, 11.89, 6.67], [0.0, 0.37, 7.03], [2.14, 7.64, 9.63], [-4.29, 9.51, 9.86], [-4.29, 13.93, 9.89], [-6.43, 11.36, 10.07], [-4.29, 9.71, 12.69], [-6.43, 11.57, 12.93], [2.14, 7.12, 12.93], [0.0, 4.54, 13.17], [-6.43, 11.78, 15.77], [-4.29, 13.64, 16.01], [-4.29, 9.19, 16.01], [2.14, 6.61, 16.26], [-4.36, 13.85, 18.86], [2.12, 6.92, 19.14], [-6.4, 11.11, 19.1], [-0.11, 8.71, 19.55], [1.89, 7.02, 22.08], [-4.21, 17.44, 22.8], [0.15, 4.19, 21.78], [-6.33, 10.56, 22.72], [0.0, 5.64, 6.72], [-2.14, 7.39, 6.81], [-2.14, 3.0, 6.67], [0.0, 9.26, 7.03], [-2.14, 7.64, 9.63], [-0.0, 0.62, 9.86], [-0.0, 5.04, 9.89], [-2.14, 2.47, 10.07], [-0.0, 0.82, 12.69], [-2.14, 2.68, 12.93], [-2.14, 7.12, 12.93], [-4.29, 4.54, 13.17], [-2.14, 2.89, 15.77], [-0.0, 4.75, 16.01], [-0.0, 0.3, 16.01], [-2.14, 6.61, 16.26], [0.03, 4.99, 18.82], [-2.1, 6.78, 19.12], [-2.11, 2.24, 18.97], [-4.25, 8.58, 19.49], [-2.08, 6.77, 22.19], [-0.1, 9.08, 22.51], [0.01, 13.11, 21.78], [2.26, 10.67, 22.15], [-2.26, 4.85, 43.73], [0.94, 11.56, 42.6], [-2.83, 5.98, 42.55], [-4.77, 5.56, 42.65], [-2.36, 5.03, 41.09], [-3.66, 7.77, 41.11], [-4.68, 5.38, 39.67], [-4.21, 8.82, 39.7], [0.85, 11.73, 39.7], [-3.65, 7.75, 38.29], [-2.37, 5.08, 38.21], [0.89, 11.59, 36.83], [-2.94, 6.15, 36.83], [-4.72, 5.52, 36.83], [-2.37, 5.08, 35.45], [-3.66, 7.75, 35.36], [-4.68, 5.37, 33.98], [-4.23, 8.81, 33.98], [0.85, 11.74, 33.98], [-3.65, 7.75, 32.6], [-2.37, 5.08, 32.52], [0.89, 11.59, 31.13], [-2.94, 6.15, 31.13], [-4.72, 5.52, 31.13], [-2.37, 5.09, 29.74], [-3.67, 7.73, 29.62], [-4.67, 5.38, 28.31], [-4.21, 8.84, 28.28], [0.82, 11.76, 28.29], [-3.71, 7.73, 26.83], [-2.41, 5.0, 26.76], [0.81, 11.58, 25.3], [-2.97, 6.13, 25.47], [-4.85, 5.56, 25.33], [-2.36, 5.38, 24.02], [-3.98, 17.29, 43.73], [-5.06, 15.11, 42.6], [-0.26, 0.65, 42.55], [2.09, 9.11, 42.65], [-4.07, 17.47, 41.09], [-1.09, 2.43, 41.11], [2.18, 8.93, 39.67], [-1.63, 3.49, 39.7], [-5.16, 15.29, 39.7], [-1.08, 2.41, 38.29], [-4.08, 17.53, 38.21], [-5.11, 15.15, 36.83], [-0.37, 0.82, 36.83], [2.14, 9.07, 36.83], [-4.08, 17.52, 35.45], [-1.08, 2.42, 35.36], [2.18, 8.92, 33.98], [-1.66, 3.48, 33.98], [-5.15, 15.3, 33.98], [-1.08, 2.41, 32.6], [-4.08, 17.53, 32.52], [-5.11, 15.15, 31.13], [-0.37, 0.82, 31.13], [2.14, 9.07, 31.13], [-4.09, 17.51, 29.71], [-1.07, 2.4, 29.64], [2.2, 8.94, 28.16], [-1.65, 3.49, 28.26], [-5.15, 15.33, 28.18], [-1.11, 2.43, 26.91], [-8.33, 8.74, 26.38], [-5.08, 15.23, 25.46], [-0.56, 0.84, 24.95], [2.05, 8.96, 25.29], [-1.26, 2.31, 24.13], [-1.4, 11.96, 43.73], [-2.49, 9.78, 42.6], [-1.98, 13.09, 42.55], [-3.91, 12.67, 42.65], [-1.5, 12.14, 41.09], [-2.81, 14.88, 41.11], [-3.82, 12.49, 39.67], [-3.35, 15.93, 39.7], [-2.59, 9.96, 39.7], [-2.8, 14.86, 38.29], [-1.51, 12.19, 38.21], [-2.54, 9.81, 36.83], [-2.08, 13.26, 36.83], [-3.87, 12.63, 36.83], [-1.51, 12.19, 35.45], [-2.8, 14.86, 35.36], [-3.82, 12.48, 33.98], [-3.37, 15.92, 33.98], [-2.58, 9.96, 33.98], [-2.8, 14.86, 32.6], [-1.51, 12.19, 32.52], [-2.54, 9.81, 31.13], [-2.08, 13.26, 31.13], [-3.87, 12.63, 31.13], [-1.53, 12.18, 29.76], [-2.79, 14.84, 29.63], [-3.84, 12.49, 28.34], [-3.34, 15.95, 28.29], [-2.62, 9.94, 28.25], [-2.74, 14.98, 26.86], [-1.52, 12.18, 26.93], [-2.5, 9.71, 25.45], [-2.05, 13.19, 25.54], [-3.91, 12.94, 25.61], [-1.71, 12.02, 24.25], [1.17, 6.63, 43.73], [0.09, 4.45, 42.6], [0.6, 7.76, 42.55], [-1.34, 7.34, 42.65], [1.08, 6.8, 41.09], [-0.23, 9.54, 41.11], [-1.25, 7.15, 39.67], [-0.77, 10.6, 39.7], [-0.01, 4.62, 39.7], [-0.22, 9.53, 38.29], [1.06, 6.86, 38.21], [0.04, 4.48, 36.83], [0.49, 7.93, 36.83], [-1.29, 7.3, 36.83], [1.06, 6.86, 35.45], [-0.22, 9.53, 35.36], [-1.25, 7.15, 33.98], [-0.8, 10.59, 33.98], [-0.01, 4.63, 33.98], [-0.22, 9.53, 32.6], [1.06, 6.86, 32.52], [0.04, 4.48, 31.13], [0.49, 7.93, 31.13], [-1.29, 7.3, 31.13], [1.07, 6.85, 29.74], [-0.22, 9.5, 29.62], [-1.21, 7.17, 28.26], [-0.76, 10.63, 28.27], [-0.03, 4.65, 28.24], [-0.24, 9.63, 26.86], [1.05, 6.83, 26.78], [-0.06, 4.37, 25.27], [0.52, 7.73, 25.21], [-1.33, 7.37, 25.42], [1.2, 6.48, 24.14], [-4.83, 10.18, 43.73], [-5.92, 8.0, 42.6], [-5.41, 11.31, 42.55], [-7.34, 10.89, 42.65], [-4.93, 10.36, 41.09], [-6.24, 13.1, 41.11], [-7.26, 10.71, 39.67], [1.8, 5.27, 39.7], [-6.02, 8.18, 39.7], [-6.23, 13.08, 38.29], [-4.94, 10.42, 38.21], [-5.97, 8.04, 36.83], [-5.52, 11.48, 36.83], [-7.3, 10.85, 36.83], [-4.94, 10.41, 35.45], [-6.23, 13.08, 35.36], [-7.26, 10.7, 33.98], [1.78, 5.26, 33.98], [-6.01, 8.19, 33.98], [-6.23, 13.08, 32.6], [-4.94, 10.42, 32.52], [-5.97, 8.04, 31.13], [-5.52, 11.48, 31.13], [-7.3, 10.85, 31.13], [-4.95, 10.4, 29.74], [-6.24, 13.09, 29.57], [-7.31, 10.69, 28.2], [1.74, 5.29, 28.2], [-6.05, 8.25, 28.26], [-6.3, 13.08, 26.78], [-4.92, 10.36, 26.77], [-5.96, 8.13, 25.43], [-5.37, 11.58, 25.49], [-7.07, 11.01, 24.92], [-4.55, 10.94, 24.05]], "relaxed_positions_A": [[-4.29, 5.64, 6.72], [-6.43, 7.39, 6.81], [-2.14, 11.89, 6.67], [-4.29, 9.26, 7.03], [-6.43, 7.64, 9.63], [-0.0, 9.51, 9.86], [-4.29, 5.04, 9.89], [-2.14, 11.36, 10.07], [0.0, 9.71, 12.69], [-2.14, 11.57, 12.93], [-6.43, 7.12, 12.93], [-4.29, 13.42, 13.17], [-2.14, 11.78, 15.77], [-4.29, 4.75, 16.01], [0.0, 9.19, 16.01], [-2.14, 15.49, 16.26], [-4.25, 4.94, 18.82], [-6.45, 6.8, 19.07], [-2.23, 11.19, 19.07], [-4.25, 17.51, 19.34], [-6.31, 6.71, 21.83], [-4.27, 8.51, 22.34], [-4.4, 13.48, 22.06], [-2.45, 10.91, 22.4], [-4.29, 14.53, 6.72], [2.14, 7.39, 6.81], [-6.43, 11.89, 6.67], [0.0, 0.37, 7.03], [2.14, 7.64, 9.63], [-4.29, 9.51, 9.86], [-4.29, 13.93, 9.89], [-6.43, 11.36, 10.07], [-4.29, 9.71, 12.69], [-6.43, 11.57, 12.93], [2.14, 7.12, 12.93], [0.0, 4.54, 13.17], [-6.43, 11.78, 15.77], [-4.29, 13.64, 16.01], [-4.29, 9.19, 16.01], [2.14, 6.61, 16.26], [-4.35, 13.85, 18.86], [2.13, 6.91, 19.15], [-6.38, 11.12, 19.1], [-0.09, 8.7, 19.53], [1.89, 6.99, 22.07], [-4.2, 17.44, 22.86], [0.17, 4.18, 21.8], [-6.32, 10.54, 22.73], [0.0, 5.64, 6.72], [-2.14, 7.39, 6.81], [-2.14, 3.0, 6.67], [0.0, 9.26, 7.03], [-2.14, 7.64, 9.63], [-0.0, 0.62, 9.86], [-0.0, 5.04, 9.89], [-2.14, 2.47, 10.07], [0.0, 0.82, 12.69], [-2.14, 2.68, 12.93], [-2.14, 7.12, 12.93], [-4.29, 4.54, 13.17], [-2.14, 2.89, 15.77], [0.0, 4.75, 16.01], [0.0, 0.3, 16.01], [-2.14, 6.61, 16.26], [0.03, 4.99, 18.81], [-2.1, 6.78, 19.13], [-2.1, 2.24, 18.99], [-4.24, 8.58, 19.48], [-2.09, 6.76, 22.17], [-0.1, 9.05, 22.54], [0.01, 13.09, 21.8], [2.3, 10.65, 22.17], [-2.28, 4.88, 43.72], [0.93, 11.59, 42.59], [-2.85, 6.01, 42.54], [-4.78, 5.59, 42.63], [-2.37, 5.06, 41.08], [-3.68, 7.8, 41.09], [-4.7, 5.41, 39.66], [-4.22, 8.85, 39.69], [0.83, 11.77, 39.69], [-3.67, 7.78, 38.28], [-2.39, 5.11, 38.2], [0.88, 11.62, 36.82], [-2.96, 6.18, 36.81], [-4.74, 5.55, 36.81], [-2.38, 5.11, 35.43], [-3.67, 7.78, 35.35], [-4.7, 5.4, 33.97], [-4.24, 8.85, 33.97], [0.84, 11.77, 33.97], [-3.67, 7.78, 32.59], [-2.39, 5.11, 32.51], [0.88, 11.62, 31.12], [-2.96, 6.18, 31.12], [-4.74, 5.55, 31.12], [-2.38, 5.12, 29.74], [-3.68, 7.75, 29.63], [-4.68, 5.4, 28.29], [-4.22, 8.86, 28.28], [0.82, 11.77, 28.29], [-3.71, 7.74, 26.84], [-2.41, 5.0, 26.76], [0.8, 11.59, 25.31], [-2.97, 6.13, 25.46], [-4.85, 5.56, 25.34], [-2.35, 5.38, 24.03], [-3.99, 17.33, 43.72], [-5.08, 15.14, 42.59], [-0.28, 0.68, 42.54], [2.08, 9.14, 42.63], [-4.09, 17.5, 41.08], [-1.11, 2.47, 41.09], [2.16, 8.96, 39.66], [-1.65, 3.52, 39.69], [-5.18, 15.32, 39.69], [-1.1, 2.45, 38.28], [-4.1, 17.56, 38.2], [-5.13, 15.18, 36.82], [-0.38, 0.85, 36.81], [2.12, 9.1, 36.81], [-4.1, 17.55, 35.43], [-1.1, 2.45, 35.35], [2.16, 8.96, 33.97], [-1.67, 3.51, 33.97], [-5.17, 15.33, 33.97], [-1.1, 2.45, 32.59], [-4.1, 17.56, 32.51], [-5.13, 15.18, 31.12], [-0.38, 0.85, 31.12], [2.12, 9.1, 31.12], [-4.1, 17.54, 29.71], [-1.09, 2.42, 29.65], [2.18, 8.94, 28.15], [-1.66, 3.5, 28.25], [-5.15, 15.33, 28.2], [-1.11, 2.43, 26.91], [-8.32, 8.73, 26.45], [-5.08, 15.25, 25.46], [-0.54, 0.86, 25.01], [2.07, 8.95, 25.32], [-1.27, 2.31, 24.15], [-1.42, 11.99, 43.72], [-2.5, 9.81, 42.59], [-1.99, 13.12, 42.54], [-3.93, 12.7, 42.63], [-1.51, 12.17, 41.08], [-2.82, 14.91, 41.09], [-3.84, 12.52, 39.66], [-3.36, 15.96, 39.69], [-2.6, 9.99, 39.69], [-2.81, 14.89, 38.28], [-1.53, 12.22, 38.2], [-2.55, 9.84, 36.82], [-2.1, 13.29, 36.81], [-3.88, 12.66, 36.81], [-1.53, 12.22, 35.43], [-2.81, 14.89, 35.35], [-3.84, 12.51, 33.97], [-3.39, 15.96, 33.97], [-2.6, 9.99, 33.97], [-2.81, 14.89, 32.59], [-1.53, 12.22, 32.51], [-2.55, 9.84, 31.12], [-2.1, 13.29, 31.12], [-3.88, 12.66, 31.12], [-1.54, 12.2, 29.76], [-2.8, 14.87, 29.63], [-3.85, 12.52, 28.33], [-3.35, 15.98, 28.28], [-2.62, 9.95, 28.26], [-2.74, 14.99, 26.87], [-1.53, 12.19, 26.94], [-2.52, 9.72, 25.45], [-2.06, 13.19, 25.53], [-3.92, 12.95, 25.62], [-1.73, 12.0, 24.26], [1.16, 6.66, 43.72], [0.07, 4.48, 42.59], [0.58, 7.79, 42.54], [-1.35, 7.37, 42.63], [1.06, 6.84, 41.08], [-0.25, 9.58, 41.09], [-1.27, 7.18, 39.66], [-0.79, 10.63, 39.69], [-0.03, 4.65, 39.69], [-0.24, 9.56, 38.28], [1.05, 6.89, 38.2], [0.02, 4.51, 36.82], [0.47, 7.96, 36.81], [-1.31, 7.33, 36.81], [1.05, 6.89, 35.43], [-0.24, 9.56, 35.35], [-1.27, 7.18, 33.97], [-0.81, 10.62, 33.97], [-0.02, 4.66, 33.97], [-0.24, 9.56, 32.59], [1.05, 6.89, 32.51], [0.02, 4.51, 31.12], [0.47, 7.96, 31.12], [-1.31, 7.33, 31.12], [1.05, 6.88, 29.74], [-0.23, 9.52, 29.63], [-1.23, 7.18, 28.24], [-0.78, 10.64, 28.26], [-0.05, 4.66, 28.24], [-0.24, 9.64, 26.85], [1.05, 6.83, 26.79], [-0.07, 4.39, 25.27], [0.52, 7.74, 25.2], [-1.33, 7.35, 25.44], [1.21, 6.49, 24.15], [-4.85, 10.21, 43.72], [-5.94, 8.03, 42.59], [-5.42, 11.34, 42.54], [-7.36, 10.92, 42.63], [-4.95, 10.39, 41.08], [-6.25, 13.13, 41.09], [-7.27, 10.74, 39.66], [1.78, 5.3, 39.69], [-6.03, 8.21, 39.69], [-6.24, 13.11, 38.28], [-4.96, 10.45, 38.2], [-5.99, 8.07, 36.82], [-5.53, 11.51, 36.81], [-7.31, 10.88, 36.81], [-4.96, 10.44, 35.43], [-6.25, 13.11, 35.35], [-7.27, 10.73, 33.97], [1.76, 5.29, 33.97], [-6.03, 8.22, 33.97], [-6.24, 13.11, 32.59], [-4.96, 10.45, 32.51], [-5.99, 8.07, 31.12], [-5.53, 11.51, 31.12], [-7.31, 10.88, 31.12], [-4.96, 10.43, 29.74], [-6.25, 13.11, 29.58], [-7.32, 10.71, 28.2], [1.73, 5.31, 28.19], [-6.05, 8.27, 28.27], [-6.31, 13.08, 26.79], [-4.92, 10.37, 26.79], [-5.97, 8.14, 25.43], [-5.39, 11.59, 25.52], [-7.1, 10.99, 24.96], [-4.57, 10.94, 24.08]], "largest_force_eV_per_A": 0.017}, "notes_on_the_results": {"warnings": ["In the slab of BaTiO₃, the elements' potentials have shifted from the bulk's by amounts that differ by 0.52 eV, and their mean places its edges.", "BaTiO₃'s bare levels, and so the dipole, are those of its partly filled plane, and may be far from a real surface's. So may the line-up, where the crystals hardly bond.", "The joined cell has rearranged, moving an atom of O in BaTiO₃ by 2.9 Å, and another search could end elsewhere."]}, "run_times": ["structure search with the learned potential PET-MAD and D3 (247 atoms): 498 s on 16 vCPUs (AMD EPYC).", "r²SCAN+rVV10 potentials and edges of a bulk crystal in our DFT code, 2 runs (4 to 5 atoms): 6 to 8 s each on 16 vCPUs (AMD EPYC, Intel Xeon).", "HSE06 band edges of a bulk crystal in our DFT code, 2 runs (4 to 5 atoms): 6 to 7 s each on 16 vCPUs (AMD EPYC).", "r²SCAN+rVV10 relaxation of a slab in our DFT code, 3 runs (72 to 247 atoms): 59 to 2,031 s each on 16 vCPUs (Intel Xeon).", "r²SCAN+rVV10 single point of a slab in our DFT code, 3 runs (72 to 247 atoms): 63 to 479 s each on 16 vCPUs (Intel Xeon)."]}